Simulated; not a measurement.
{"formula": "Sc5Sn2Sb2", "space_group": "Cmce", "property": "plasma frequency and Fermi velocity", "method": {"name": "r²SCAN", "program": "The DFT code and BoltzTraP2 26.3.1", "known_error": "In our tests on 28 metals, its plasma frequencies missed the measured ones by 13% in the median and were mostly too high, most of all in the magnets Fe and FeSn, at 1.7 and 2.6 times the measured."}, "notes": ["BoltzTraP2 interpolated the bands from 620 irreducible k-points. The sums over the Fermi surface are at 300 K, without spin–orbit coupling. The plasma frequency is Drude's, unscreened. All electrons are taken to have one mean free path λ, which isn't calculated. Correlations that make electrons heavier are left out.", "These are the figures of the magnetic order that is given, and can change much with that order."], "caution": "The crystal's structure or ground state is in some doubt; see the notes after the results.", "structure": {"cell": {"a": 14.51, "b": 7.705, "c": 7.713}, "sites": [["Sc", "4a", 0, 0, 0], ["Sc", "16g", 0.1352, 0.1632, 0.337], ["Sn", "8f", 0, 0.1394, 0.6384], ["Sb", "8d", 0.2029, 0, 0]], "relaxed_in": "r²SCAN", "starting_structure": "a guess, made by putting other elements into another crystal's structure, and relaxing or resizing it with learned potentials"}, "values": {"plasma_frequency_eV": 1.71, "rms_fermi_velocity_1e5_m_per_s": 2.17, "resistivity_times_mean_free_path_1e-16_ohm_m2": 42.1, "lowest_plasma_frequency_eV": 1.04, "highest_plasma_frequency_eV": 1.99, "resistivity_times_mean_free_path_along_best_axis_1e-16_ohm_m2": 33.6, "resistivity_times_mean_free_path_along_worst_axis_1e-16_ohm_m2": 82.2, "spin_polarisation_of_current_percent": 15}, "ground_state": {"method": "r²SCAN", "program": "dft", "energy_above_hull_meV_per_atom": 0, "magnetic_order": "ferromagnetic"}, "notes_on_the_results": {"notes": ["The plasma frequency is 1.99 eV along b, 1.94 along c and 1.04 along a, with a root mean square of 1.71.", "The resistivity times λ is 33.6 × 10⁻¹⁶ Ω m² along b, 34.2 along c and 82.2 along a, with a harmonic mean of 42.1.", "The mean plasma frequency is 1.30 eV for the majority spin and 1.12 eV for the minority spin, which add in squares. In these sums the two spins have 0.50 and 0.07 states per eV and atom, with root-mean-square velocities of 1.77 and 3.92 × 10⁵ m/s. With one relaxation time, the current's spin polarisation is 15%, in favour of the majority spin.", "The remaining notes are on the crystal's structure and ground state.", "DFT often gives a metal weak moments that the real one lacks, so this one's may not be real."]}, "run_times": {"this_property": ["r²SCAN single point with band energies, 7 runs (18 atoms, 200 k-points, spin-polarised): from 45 s (bands at 42 k-points) to 2.4 min (bands at 620 k-points) on 16 vCPUs (AMD EPYC), summing to 11 min.", "BoltzTraP2, band interpolation and Boltzmann transport, 4 runs (18 atoms, 17 bands): from 4 s (42 irreducible k-points) to 5 s (620 irreducible k-points) on 4 vCPUs (Intel Xeon), summing to 17 s.", "Together these used 3.1 vCPU-hours."]}}